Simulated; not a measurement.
{"formula": "Ra2Ca(BO3)2", "space_group": "C2/m", "property": "effective masses", "method": {"name": "r²SCAN without spin–orbit coupling or phonons, as the bare bands' conductivity masses, averaged over each edge's carriers at 300 K", "program": "The DFT code and BoltzTraP2 26.3.1"}, "notes": ["A carrier's mass is the harmonic mean over directions.", "The distance to the next band is the least at one k-point, among the states within 0.1 eV of the edge.", "The remaining notes are on the crystal's structure and ground state.", "Nearly all the compounds of Ra from which the hull is built are copies of like elements' compounds, so a missing competing phase is likelier than usual.", "The gap in r²SCAN is typically 20 to 30% too narrow, by our tests."], "caution": "Some of these results are doubtful; see the notes after them.", "structure": {"cell": {"a": 9.83, "b": 5.547, "c": 6.706, "beta": 119.14}, "sites": [["Ra", "4i", 0.2158, 0, 0.6815], ["Ca", "2a", 0, 0, 0], ["B", "4i", 0.4283, 0, 0.2401], ["O", "4i", 0.274, 0, 0.1908], ["O", "8j", -0.0047, 0.2838, 0.7415]], "relaxed_in": "r²SCAN", "starting_structure": "a guess, made by putting other elements into another crystal's structure, with its cell estimated from like compounds, by learned potentials and a fit to DFT's volumes"}, "values": {"electron_mass_mₑ": 0.41, "electron_masses_by_direction_mₑ": {"at 8° from the normal to the ab plane": 0.28, "across that direction": 0.53}, "electron_density_of_states_mass_mₑ": 0.42, "effective_density_of_conduction_states_at_300_K_per_cm3": 6.8e+18, "conduction_bottom_at": "Γ", "distance_to_the_next_conduction_band_eV": 0.66, "hole_mass_mₑ": 3.1, "hole_masses_by_direction_mₑ": {"along b": 1.6, "at 9° from the normal to the bc plane": 3.5, "at 9° from c": 45}, "hole_density_of_states_mass_mₑ": 6.9, "effective_density_of_valence_states_at_300_K_per_cm3": 4.6e+20, "valence_top_at": "Γ", "distance_to_the_next_valence_band_eV": 0.02}, "ground_state": {"method": "r²SCAN", "program": "dft", "energy_above_hull_meV_per_atom": 0, "magnetic_order": "none"}, "notes_on_the_results": {"on_the_method": {"known_error": "We have no test on bands as narrow as its holes', whose masses depend strongly on the functional, and whose real carriers often hop as small polarons, while in our tests the electrons' masses of 12 semiconductors were 8% off HSE06's."}}, "run_times": {"this_property": ["r²SCAN single point with band energies (11 atoms, 60 k-points, bands at 95 k-points): 12 s on 4 vCPUs (AMD EPYC).", "r²SCAN single point with band energies, 4 runs (11 atoms, 60 k-points): from 7 s (bands at 260 k-points) to 17 s (bands at 320 k-points) on 16 vCPUs, summing to 39 s.", "BoltzTraP2, band interpolation and Boltzmann transport (11 atoms, 4 bands, 613 irreducible k-points): 7 s on 4 vCPUs (AMD EPYC).", "Together these used 12 vCPU-minutes."]}}